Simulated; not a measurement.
{"formula": "Sc4Co3Pt", "space_group": "R-3m", "property": "magnetic ground state among collinear orders", "method": {"name": "r²SCAN", "program": "dft", "known_error": "On metals of V to Ni other than oxides and halides in our tests, it told rightly whether a magnet has a net moment or is an antiferromagnet in 82 of 96, made strong magnets' net moments 14% too large on average, and gave moments to 13 of 22 that have no magnetic order. Its competing phases and elements may have used any of our builds. Put on one zero, their energies agreed within 0.13 meV per atom in nine of ten, but about one magnetic run in fifty ended in another state."}, "notes": ["The moments are spins alone, and a site's is that within a sphere whose radius is about 0.4 of its atom's shortest bond.", "A label such as Sc1 counts that element's sites, in the structure's order.", "The values with spin–orbit coupling rest on a further run, with no atom moved and the spins started along c. All the others leave it out.", "The polarisation is averaged over about 0.1 eV.", "Moments that are too large can reverse the polarisation's sign, as they do in iron.", "In our tests r²SCAN made most magnetic metals' net moments too large, a few by over half. A weak moment can be several times too large, and even a large one may not be real."], "caution": "Some of these results are doubtful; see the notes after them.", "structure": {"cell": {"a": 4.505, "c": 22.057}, "sites": [["Sc", "6c", 0, 0, 0.122], ["Sc", "6c", 0, 0, 0.3721], ["Co", "3a", 0, 0, 0], ["Co", "6c", 0, 0, 0.2497], ["Pt", "3b", 0, 0, 0.5]], "relaxed_in": "r²SCAN", "starting_structure": "a guess, made by putting other elements into another crystal's structure, and relaxing or resizing it with learned potentials"}, "values": {"magnetic_order": "ferromagnetic", "kind_of_order_is_decided_in_this_method": true, "net_moment_μB_per_formula_unit": 1.38, "magnetisation_T": 0.12, "site_moments_μB": {"Sc1": -0.25, "Sc2": -0.32, "Co1": 1.27, "Co2": 1.34, "Pt": 0.12}, "spin_polarisation_at_fermi_level_percent": 47, "with_spin_orbit": {"sizes_of_spin_moments_μB": {"Sc": 0.28, "Co": 1.32}, "net_spin_moment_μB_per_formula_unit": 1.34}, "without_it_on_the_same_k_points": {"sizes_of_spin_moments_μB": {"Sc": 0.29, "Co": 1.31}, "net_spin_moment_μB_per_formula_unit": 1.3}, "list_of_orders": [{"order": "parallel spins", "energy_meV_per_magnetic_atom": 0}, {"order": "spins opposed in 1/3 of the Co1–Co2 pairs at 3.19 Å and 2/3 of the Co2–Co2 pairs at 4.50 Å", "energy_meV_per_magnetic_atom": 47}, {"order": "spins opposed in 1/6 of the Co1–Co2 pairs at 3.19 Å and 1/3 of the Co2–Co2 pairs at 4.50 Å", "energy_meV_per_magnetic_atom": 47}]}, "ground_state": {"method": "r²SCAN", "program": "dft", "energy_above_hull_meV_per_atom": 0}, "notes_on_the_results": {"notes": ["By their coarse meshes of k-points, the list's energies can be several meV off.", "Learned potentials relaxed some other structures of this formula and put them higher, and DFT didn't calculate them, so one may still be lower.", "The opposed moments on Sc are too small to count in the order's name, and over 0.5 μB they would make it ferrimagnetic.", "This is the lowest state found from 13 collinear starts. The list's distances and energies, per Co, are from rougher runs with fewer k-points, on the structure relaxed from parallel spins. With the two compared states relaxed and with the full k-points, the best other state lies 42 meV per Co higher. The list leaves out further states, from +77 up."]}}